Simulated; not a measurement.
{"formula": "EuNiSbH", "space_group": "P3m1", "property": "magnetic ground state among collinear orders", "method": {"name": "r²SCAN", "program": "dft", "known_error": "On compounds whose moments are Eu's in our tests, it told rightly whether a magnet has a net moment or is an antiferromagnet in 40 of 65, gave a net moment to 25 of the 51 antiferromagnets, and gave moments to all 6 that have no magnetic order. Its competing phases and elements may have used any of our builds. Put on one zero, their energies agreed within 0.13 meV per atom in nine of ten, but about one magnetic run in fifty ended in another state."}, "notes": ["The moments are spins alone, and a site's is that within a sphere whose radius is about 0.4 of its atom's shortest bond.", "The values with spin–orbit coupling rest on a further run, with no atom moved and the spins started along c. All the others leave it out.", "r²SCAN puts Eu's filled 4f levels too high, which narrows the gap of a compound of divalent Eu or closes it, and its volume can be 5% too small.", "r²SCAN can choose the wrong magnetic order in a metal."], "caution": "Some of these results are doubtful; see the notes after them.", "values": {"magnetic_order": "antiferromagnetic", "kind_of_order_is_decided_in_this_method": true, "net_moment_μB_per_formula_unit": 0.0, "site_moments_μB": {"Eu": [6.56, -6.56]}, "with_spin_orbit": {"sizes_of_spin_moments_μB": {"Eu": 6.52}}, "without_it_on_the_same_k_points": {"sizes_of_spin_moments_μB": {"Eu": 6.56}}, "list_of_orders": [{"order": "the ground state's order (spins opposed in 2/3 of the Eu–Eu pairs at 4.29 Å, none at 4.50 Å and 1/3 at 7.43 Å)", "energy_meV_per_magnetic_atom": -16.9}, {"order": "spins opposed in none of the Eu–Eu pairs at 4.29 Å, all at 4.50 Å and none at 7.43 Å", "energy_meV_per_magnetic_atom": -16.8}, {"order": "spins opposed in 2/3 of the Eu–Eu pairs at 4.29 Å, none at 4.50 Å and 2/3 at 7.43 Å", "energy_meV_per_magnetic_atom": -15.7}, {"order": "spins opposed in 2/3 of the Eu–Eu pairs at 4.29 Å, all at 4.50 Å and 2/3 at 7.43 Å", "energy_meV_per_magnetic_atom": -15.2}, {"order": "parallel spins", "energy_meV_per_magnetic_atom": 0}]}, "structure": {"cell": {"a": 4.292, "c": 4.503}, "sites": [["Eu", "1a", 0, 0, 0], ["Ni", "1b", "1/3", "2/3", 0.4292], ["Sb", "1c", "2/3", "1/3", 0.5138], ["H", "1b", "1/3", "2/3", 0.0878]], "relaxed_in": "r²SCAN", "starting_structure": "a guess, made by putting other elements into another crystal's structure, and relaxing or resizing it with learned potentials"}, "ground_state": {"method": "r²SCAN", "program": "dft", "energy_above_hull_meV_per_atom": 0}, "notes_on_the_results": {"notes": ["By their coarse meshes of k-points, the list's energies can be several meV off.", "Spins are opposed in 2/3 of the Eu–Eu pairs at 4.29 Å and in none at 4.50 Å. The spins form (110) layers 2.1 Å apart, two up and two down.", "This is the lowest state found from six collinear starts. The list's distances and energies, per Eu, are from rougher runs with fewer k-points, on the structure relaxed from parallel spins. With the full k-points, and relaxed only where that promised a gain, this state lies 16.1 meV per Eu below parallel spins. Relaxing this order promised next to no gain, so its structure is the one to which the parallel start relaxed. The list leaves out further states, from −10.2 up.", "By our own fit to the orders' energies, the couplings compete. So a non-collinear order, which this search leaves out, may be lower.", "Spin–orbit coupling takes the ground state's density of states at the Fermi level from 0.72 to 0.88 per eV per atom. So large a change may come from a sharp peak, and is then unreliable."]}}